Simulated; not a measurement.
{"material": "amorphous La₃₇Si₃₄Al₁₉Ta₁₀ oxide", "family": "silicate, aluminate and oxynitride glasses", "design": {"Al": 19, "Mg": 0, "Sr": 0, "La": 37, "Y": 0, "Sc": 0, "Ta": 10, "Ti": 0, "nitrogen": 0}, "nominal_atomic_percent": {"La": 13.36, "Si": 12.27, "Al": 6.86, "Ta": 3.61, "O": 63.9}, "method": "One small cell of this glass, which a learned potential quenched from the melt. r²SCAN in the DFT code relaxed the atoms without spin, in a cell whose volume the potential had set, and HSE06 was run on the result. A gap lies between a cell's highest filled and lowest empty levels at Γ, so tail and defect states count. The formation energy is from the elements' crystals and O₂ and N₂ molecules, with no correction. The quench is many orders of magnitude faster than any real melt's, and the glass has no hydrogen or pores, so a deposited film may be denser or lighter. This composition may crystallise or unmix when it is really melted.", "check_against_measurements": "None of these values has been checked against measurements.", "atoms_in_the_cell": {"Al": 6, "La": 11, "O": 53, "Si": 10, "Ta": 3}, "shows_crystalline_order": false, "formation_energy_ev_per_atom": -3.303, "r2scan_gap_ev": 4.495, "hse06_gap_ev": 5.674, "relaxation": {"converged": true, "steps": 11, "energy_change_ev": -0.239, "largest_force_left_ev_per_angstrom": 0.044}, "structure_from_the_learned_potential": {"cubic_cell_side_angstrom": 10.591, "positions_angstrom": {"Al": [[0.473, 9.776, 10.215], [2.925, 9.278, 6.109], [7.333, 3.242, 4.327], [2.453, 10.243, 1.906], [5.354, 7.721, 2.99], [1.651, 4.966, 2.131]], "La": [[7.734, 6.639, 9.524], [5.565, 6.756, 6.136], [6.271, 10.445, 0.927], [2.216, 4.253, 5.462], [4.503, 3.479, 8.87], [9.905, 1.471, 2.069], [1.266, 1.566, 7.862], [8.954, 6.228, 4.207], [10.477, 8.748, 6.963], [8.329, 1.603, 8.782], [7.674, 9.855, 4.358]], "O": [[2.758, 1.049, 2.871], [2.449, 3.643, 2.981], [5.266, 4.86, 0.234], [6.651, 7.194, 4.123], [7.551, 1.885, 1.704], [3.619, 8.022, 7.179], [6.327, 0.061, 6.883], [4.814, 7.12, 1.424], [3.993, 7.277, 4.103], [6.44, 8.134, 7.853], [6.247, 2.44, 10.108], [9.822, 2.672, 10.449], [1.417, 6.737, 8.032], [7.177, 4.565, 5.566], [6.374, 5.262, 7.965], [4.153, 10.4, 5.531], [1.634, 6.156, 3.464], [4.717, 9.943, 8.944], [6.428, 2.737, 7.309], [1.675, 10.245, 6.789], [7.443, 8.129, 0.637], [7.229, 10.211, 9.31], [10.244, 0.071, 8.941], [1.83, 8.238, 5.152], [9.979, 8.486, 0.072], [9.322, 7.446, 2.432], [3.8, 10.248, 0.736], [2.311, 8.678, 2.605], [4.757, 2.595, 1.882], [3.787, 2.317, 6.984], [0.043, 5.451, 5.907], [9.39, 1.472, 6.701], [8.061, 4.541, 0.502], [9.31, 6.901, 7.881], [9.001, 8.314, 5.331], [3.623, 5.457, 7.112], [9.766, 0.589, 4.259], [0.003, 4.4, 1.701], [3.826, 6.582, 9.468], [2.723, 5.444, 0.877], [6.607, 1.678, 4.707], [5.845, 9.412, 2.906], [4.171, 2.598, 4.505], [0.909, 0.04, 1.103], [3.113, 1.417, 9.444], [2.082, 9.506, 9.509], [8.627, 9.991, 1.951], [8.756, 4.119, 7.768], [1.266, 3.969, 7.848], [0.872, 2.401, 5.461], [9.092, 3.03, 4.36], [6.852, 4.19, 2.951], [10.117, 5.312, 9.805]], "Si": [[3.385, 10.436, 9.758], [2.394, 7.59, 3.767], [9.684, 4.23, 0.334], [3.048, 6.725, 8.02], [6.159, 9.69, 8.196], [7.243, 4.146, 7.151], [4.13, 6.064, 0.441], [8.903, 8.494, 1.303], [9.933, 1.894, 5.236], [3.557, 2.426, 2.99]], "Ta": [[10.504, 5.324, 7.809], [5.056, 1.405, 5.897], [6.463, 3.402, 1.233]]}}, "structure_relaxed_by_dft": {"cubic_cell_side_angstrom": 10.591, "positions_angstrom": {"Al": [[0.493, 9.743, 10.256], [2.877, 9.256, 6.069], [7.352, 3.183, 4.339], [2.411, 10.282, 1.961], [5.332, 7.727, 2.953], [1.636, 5.012, 2.097]], "La": [[7.771, 6.64, 9.532], [5.604, 6.786, 6.127], [6.222, 10.537, 0.902], [2.174, 4.194, 5.479], [4.623, 3.392, 8.86], [9.956, 1.56, 2.079], [1.307, 1.538, 7.926], [8.964, 6.19, 4.182], [10.406, 8.829, 6.998], [8.348, 1.618, 8.759], [7.854, 9.646, 4.123]], "O": [[2.694, 1.117, 2.882], [2.395, 3.684, 2.967], [5.262, 4.865, 0.223], [6.629, 7.186, 4.086], [7.524, 1.965, 1.794], [3.653, 8.045, 7.145], [6.084, 0.085, 6.969], [4.774, 7.135, 1.392], [3.966, 7.298, 4.08], [6.481, 8.162, 7.859], [6.268, 2.409, 10.17], [9.813, 2.69, 10.455], [1.45, 6.751, 7.998], [7.267, 4.559, 5.559], [6.463, 5.305, 7.929], [4.052, 10.361, 5.332], [1.571, 6.192, 3.428], [4.761, 9.844, 9.137], [6.528, 2.779, 7.366], [1.684, 10.217, 6.838], [7.45, 8.155, 0.617], [7.264, 10.252, 9.276], [10.276, 0.041, 8.968], [1.775, 8.201, 5.158], [10.02, 8.428, 0.127], [9.151, 7.828, 2.643], [3.77, 10.296, 0.824], [2.262, 8.698, 2.611], [4.738, 2.674, 1.925], [3.805, 2.222, 6.977], [0.021, 5.393, 5.901], [9.401, 1.229, 6.675], [8.059, 4.559, 0.545], [9.365, 6.924, 7.905], [8.922, 8.146, 5.412], [3.647, 5.481, 7.046], [9.878, 0.471, 4.21], [10.568, 4.445, 1.694], [3.847, 6.588, 9.42], [2.706, 5.445, 0.829], [6.555, 1.66, 4.734], [5.87, 9.407, 2.846], [4.091, 2.627, 4.516], [0.897, 0.082, 1.107], [3.171, 1.374, 9.444], [2.094, 9.484, 9.553], [8.622, 10.173, 1.719], [8.84, 4.089, 7.744], [1.301, 3.979, 7.854], [0.855, 2.323, 5.506], [9.101, 2.883, 4.381], [6.896, 4.215, 3.001], [10.105, 5.311, 9.792]], "Si": [[3.39, 10.401, 9.836], [2.36, 7.6, 3.761], [9.672, 4.246, 0.321], [3.08, 6.735, 7.973], [6.134, 9.684, 8.258], [7.328, 4.175, 7.145], [4.12, 6.07, 0.393], [8.877, 8.61, 1.259], [9.955, 1.738, 5.242], [3.513, 2.481, 2.994]], "Ta": [[10.558, 5.357, 7.803], [4.978, 1.305, 5.821], [6.461, 3.46, 1.286]]}}, "run_times": ["a learned potential's quench at 7 K/ps in LAMMPS, 4 melts to a run, 4 runs (399 to 402 atoms): 2,248 to 4,025 s each on 4 vCPUs (AMD EPYC).", "a learned potential's quench of 6 small cells in LAMMPS (83 atoms): 232 s on 4 vCPUs (AMD EPYC).", "r²SCAN relaxation, 6 runs (78 to 83 atoms): 27 to 136 s each on 16 vCPUs (AMD EPYC, Intel Xeon).", "r²SCAN single point, 6 runs (78 to 83 atoms): 7 to 18 s each on 16 vCPUs (AMD EPYC, Intel Xeon).", "HSE06 single point, 6 runs (78 to 83 atoms): 13 to 80 s each on 16 vCPUs (AMD EPYC, Intel Xeon)."]}